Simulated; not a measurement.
{"material": "Pnnm CaCl₂(100) on Pm-3m CsPbF₃(100)", "family": "junctions of semiconductors and insulators", "design": {"substrate": "CsPbF3", "film": "CaCl2", "fit": 1}, "method": "One abrupt interface between two stoichiometric slabs in vacuum, at 0 K, with the film strained to the substrate. Indices are on the axes of each space group's standard setting. Each crystal was relaxed beforehand in r²SCAN+rVV10 in VASP. The learned potential PET-MAD ranked its faces and endings, and with D3 chose the arrangement, and but for magnetic metals and some other magnets set the film's thinning and inner displacements and each slab's far face, which DFT holds as they are. r²SCAN+rVV10 in our DFT code (PAW, 480 eV, dipole correction) relaxed up to 6 Å on each side of the interface, and the same atoms of each slab alone, for up to three pairs of endings. The values are those of the pair with the highest work of separation less the cost of its two cuts, which is the potential's. Band edges are those of the unstrained bulk crystals in HSE06, plus any spin–orbit shift, lined up by the atoms' potentials in each slab's middle, and followed to the interface along any field there. The spin–orbit shifts of CsPbF₃ are HSE06's own, on that build. They're how far the whole zone's edges move, against the mean potential, when the coupling is turned on.", "check_against_measurements": {"summary": "The valence offsets were compared with published measurements on 103 pairs, whatever face was measured, and the conduction offsets on 40, many of them derived from measured gaps. They were 0.91 and 0.93 eV off (root mean square). Half of the valence offsets were within 0.38 eV, but 19 missed by over 1 eV, and the worst by 3.9 eV. Sorted afterwards, those with a face that is said to be made neutral by a partly filled plane, or with a warning of a field, did no better than predicting no change, and those with a gap of over 6 eV were about 1.2 eV off. The work and the dipole are unchecked. About a fifth of the library was added after this comparison: most of its magnets, ordered alloys and semimetals, every crystal of over 24 atoms, and those with Pr, Nd or a noble gas.", "properties": {"valence offset": {"bar": "missed, with a mean error in a change of 0.92 eV, against a bar of 0.35 and 1.76 for predicting no change", "least_change_taken_as_resolved": "0.95 eV"}, "conduction offset": {"bar": "missed, with a mean error in a change of 0.70 eV, against a bar of 0.35 and 1.42 for predicting no change", "least_change_taken_as_resolved": "0.95 eV"}}}, "warnings": ["Nothing tests how far the two crystals would react in time, or whether this interface could be grown. Other faces, endings or oxygen contents can give very different values."], "caution": "Some of these results are doubtful; see the notes after them.", "substrate": {"formula": "CsPbF3", "space_group": "Pm-3m", "lattice_lengths_A": [4.801, 4.801, 4.801], "face": "(100)", "cells_in_the_ending": 1, "outer_planes_before_relaxing": "CsF, PbF₂ at 2.4 Å", "on_the_relaxed_bare_face": "each element's outermost atom lies at a depth of 0.0 Å for F, 0.1 Å for Cs and 2.2 Å for Pb", "hse06_gap_eV": 2.59, "r2scan_rvv10_gap_without_spin_orbit_coupling_eV": 3.04, "spin_orbit_coupling_included": true, "bare_ionisation_energy_eV": 3.84, "bare_electron_affinity_eV": 1.25}, "film": {"formula": "CaCl2", "space_group": "Pnnm", "lattice_lengths_A": [6.204, 6.471, 4.142], "face": "(100)", "cells_in_the_ending": 1, "outer_planes_before_relaxing": "Cl, Ca at 1.4 Å, Cl₂ at 3.0 Å (the cut goes through a plane of Cl₂, and leaves it partly filled, with Cl)", "on_the_relaxed_bare_face": "each element's outermost atom lies at a depth of 0.0 Å for Cl and 1.5 Å for Ca", "note": "The lattice lengths are the unstrained crystal's, and the bare levels the strained film's.", "hse06_gap_eV": 7.05, "r2scan_rvv10_gap_without_spin_orbit_coupling_eV": 6.0, "spin_orbit_coupling_included": false, "bare_ionisation_energy_eV": 9.21, "bare_electron_affinity_eV": 2.16}, "fit": "5 cells of CaCl₂(100) on 6 of CsPbF₃(100), with [012] along [012], in 138.3 Å² and 210 atoms; the film is strained by +3.7% and −0.4% in the plane and −1.8% along its normal", "values": {"valence_offset_eV": -4.83, "conduction_offset_eV": -0.38, "work_of_separation_J_per_m2": 0.12, "shortest_distance_across_A": 3.42, "interface_dipole_eV": 0.53, "alignment": "staggered (type II), with the lower conduction edge in CaCl₂ and the higher valence edge in CsPbF₃"}, "standard_errors": {}, "definitions": {"valence_offset_eV": "The film's valence edge less the substrate's.", "conduction_offset_eV": "The film's conduction edge less the substrate's.", "work_of_separation_J_per_m2": "The energy to part the interface into two relaxed slabs, with the film still strained.", "shortest_distance_across_A": "The shortest distance between an atom of the substrate and one of the film.", "interface_dipole_eV": "How far joining raises the film's levels against the substrate's, from where a common vacuum level puts them."}, "search": ["the learned potential PET-MAD, with D3's dispersion, relaxed 32 placings of 2 pairs of endings, and has a work of separation of 0.16 J/m² for this one", "CsPbF₃ ends, before relaxing and in one cell of its face, in CsF, PbF₂ at 2.4 Å", "CaCl₂ ends, before relaxing and in one cell of its face, in Cl, Ca at 1.4 Å, Cl₂ at 3.0 Å (the cut goes through a plane of Cl₂, and leaves it partly filled, with Cl)"], "other_endings": ["in the same DFT with CsPbF₃ ending in PbF₂, CsF at 2.4 Å, which ranks 0.03 J/m² behind: valence offset −4.57 eV, conduction offset −0.12 eV, dipole −0.11 eV and work of separation 0.10 J/m², with a bare ionisation energy of 4.74 eV for CsPbF₃ and Cl–Pb nearest across (its joined cell's furthest atom, of F, moved 0.59 Å; less sure, for a field in a slab)"], "bonding": "shortest distance across 3.42 Å (Cl–Cs, the film's atom first); contacts within 1.17 times their covalent radii and 0.7 Å of both atoms' shortest: Cl–Cs 4.3 per nm² at 3.42–3.91 Å", "structure": {"cell_A": [[4.801, 9.603, 0.0], [-9.603, 9.603, 0.0], [0.0, 0.0, 51.2]], "symbols": "Pb F F Cs F Pb F F Cs F Pb F F Cs F Pb F F Cs F Pb F F Cs F Pb F F Cs F Pb F F Cs F Pb F F Cs F Pb F F Cs F Pb F F Cs F Pb F F Cs F Pb F F Cs F Pb F F Cs F Pb F F Cs F Pb F F Cs F Pb F F Cs F Pb F F Cs F Pb F F Cs F Pb F F Cs F Pb F F Cs F Pb F F Cs F Pb F F Cs F Pb F F Cs F Pb F F Cs F Cl Ca Cl Cl Ca Cl Cl Ca Cl Cl Ca Cl Cl Ca Cl Cl Ca Cl Cl Ca Cl Cl Ca Cl Cl Ca Cl Cl Ca Cl Cl Ca Cl Cl Ca Cl Cl Ca Cl Cl Ca Cl Cl Ca Cl Cl Ca Cl Cl Ca Cl Cl Ca Cl Cl Ca Cl Cl Ca Cl Cl Ca Cl Cl Ca Cl Cl Ca Cl Cl Ca Cl Cl Ca Cl Cl Ca Cl Cl Ca Cl Cl Ca Cl Cl Ca Cl Cl Ca Cl", "substrate_atoms": 120, "positions_from_the_learned_potential_A": [[-2.41, 7.2, 6.76], [-4.8, 7.2, 7.17], [-2.41, 4.8, 7.17], [-0.01, 14.4, 9.11], [-2.4, 7.2, 8.97], [-2.4, 7.2, 11.46], [-4.8, 7.2, 11.46], [-2.4, 4.8, 11.46], [-0.0, 14.4, 13.86], [-2.4, 7.2, 13.86], [-2.4, 7.2, 16.26], [-4.8, 7.2, 16.26], [-2.4, 4.8, 16.26], [-0.0, 14.4, 18.66], [-2.4, 7.2, 18.66], [-2.38, 7.27, 21.13], [-4.68, 6.98, 20.87], [-2.38, 4.92, 20.97], [0.08, 14.32, 23.12], [-2.8, 6.96, 23.44], [-2.41, 12.0, 6.76], [-4.8, 12.0, 7.17], [-2.41, 9.61, 7.17], [-4.81, 9.6, 9.11], [-2.4, 12.0, 8.97], [-2.4, 12.0, 11.46], [-4.8, 12.0, 11.46], [-2.4, 9.6, 11.46], [-4.8, 9.6, 13.86], [-2.4, 12.0, 13.86], [-2.4, 12.0, 16.26], [-4.8, 12.0, 16.26], [-2.4, 9.6, 16.26], [-4.8, 9.6, 18.66], [-2.4, 12.0, 18.66], [-2.43, 11.99, 21.13], [-4.71, 12.64, 21.08], [-3.18, 9.64, 21.2], [-4.92, 9.02, 23.52], [-2.18, 12.42, 23.43], [-2.41, 16.8, 6.76], [-4.8, 16.8, 7.17], [-2.41, 14.41, 7.17], [-4.81, 14.4, 9.11], [-2.4, 16.8, 8.97], [-2.4, 16.81, 11.46], [-4.8, 16.81, 11.46], [-2.4, 14.4, 11.46], [-4.8, 14.4, 13.86], [-2.4, 16.81, 13.86], [-2.4, 16.81, 16.26], [-4.8, 16.81, 16.26], [-2.4, 14.4, 16.26], [-4.8, 14.4, 18.66], [-2.4, 16.81, 18.66], [-2.36, 16.71, 21.13], [-4.7, 16.57, 21.45], [-2.16, 14.34, 20.83], [-4.55, 14.32, 23.53], [-2.08, 16.3, 23.4], [-7.21, 12.0, 6.76], [-0.0, 2.4, 7.17], [-7.21, 9.61, 7.17], [4.8, 9.6, 9.11], [-7.21, 12.0, 8.97], [-7.2, 12.0, 11.46], [-0.0, 2.4, 11.46], [-7.2, 9.6, 11.46], [0.0, 0.0, 13.86], [-7.2, 12.0, 13.86], [-7.2, 12.0, 16.26], [-0.0, 2.4, 16.26], [-7.2, 9.6, 16.26], [0.0, 0.0, 18.66], [-7.2, 12.0, 18.66], [-7.1, 12.04, 21.19], [0.1, 2.22, 21.1], [-7.19, 9.55, 21.54], [4.71, 9.59, 23.22], [-7.17, 12.61, 23.41], [2.39, 7.2, 6.76], [-0.0, 7.2, 7.17], [2.39, 4.8, 7.17], [-0.01, 4.8, 9.11], [2.4, 7.2, 8.97], [2.4, 7.2, 11.46], [0.0, 7.2, 11.46], [2.4, 4.8, 11.46], [-0.0, 4.8, 13.86], [2.4, 7.2, 13.86], [2.4, 7.2, 16.26], [0.0, 7.2, 16.26], [2.4, 4.8, 16.26], [-0.0, 4.8, 18.66], [2.4, 7.2, 18.66], [2.33, 7.19, 21.12], [0.11, 7.22, 20.54], [2.08, 4.77, 20.87], [-0.02, 4.82, 23.09], [1.37, 7.43, 23.26], [2.39, 12.0, 6.76], [-0.0, 12.0, 7.17], [2.39, 9.61, 7.17], [-0.01, 9.6, 9.11], [2.4, 12.0, 8.97], [2.4, 12.0, 11.46], [-0.0, 12.0, 11.46], [2.4, 9.6, 11.46], [-0.0, 9.6, 13.86], [2.4, 12.0, 13.86], [2.4, 12.0, 16.26], [-0.0, 12.0, 16.26], [2.4, 9.6, 16.26], [-0.0, 9.6, 18.66], [2.4, 12.0, 18.66], [2.44, 11.96, 21.09], [0.06, 11.64, 21.03], [2.57, 9.62, 20.77], [-0.07, 9.94, 23.56], [2.42, 11.44, 23.36], [-0.09, 9.26, 44.44], [-2.25, 8.77, 42.94], [-0.81, 10.7, 41.46], [-1.27, 6.8, 41.35], [1.09, 6.89, 39.87], [-3.24, 10.75, 38.49], [0.12, 8.83, 38.2], [-2.28, 8.82, 36.82], [-0.83, 10.74, 35.44], [-1.31, 6.9, 35.15], [1.08, 6.91, 33.77], [-3.24, 10.75, 32.39], [0.12, 8.83, 32.1], [-2.28, 8.82, 30.76], [-0.85, 10.77, 29.37], [-1.36, 7.08, 28.84], [1.19, 6.78, 27.65], [-3.41, 10.89, 26.25], [-2.97, 15.02, 44.44], [-5.13, 14.53, 42.94], [-3.69, 16.46, 41.46], [-4.15, 12.56, 41.35], [-1.79, 12.65, 39.87], [-6.12, 16.51, 38.49], [-2.76, 14.59, 38.2], [-5.16, 14.59, 36.82], [-3.71, 16.5, 35.44], [-4.19, 12.66, 35.15], [-1.8, 12.67, 33.77], [-6.12, 16.51, 32.39], [-2.76, 14.59, 32.1], [-5.15, 14.58, 30.8], [-3.71, 16.48, 29.35], [-4.24, 12.82, 28.9], [-1.77, 12.56, 27.62], [3.48, 7.17, 26.22], [-1.05, 1.58, 44.44], [1.59, 10.69, 42.94], [-1.77, 3.01, 41.46], [2.57, 8.72, 41.35], [-4.67, 18.41, 39.87], [0.6, 12.67, 38.49], [-0.84, 1.15, 38.2], [1.56, 10.75, 36.82], [-1.79, 3.06, 35.44], [2.53, 8.82, 35.15], [-4.68, 18.43, 33.77], [0.6, 12.67, 32.39], [-0.84, 1.15, 32.1], [1.55, 10.74, 30.79], [-1.81, 3.04, 29.38], [2.44, 8.91, 28.95], [-4.65, 18.38, 27.78], [0.55, 12.77, 26.28], [-3.94, 7.34, 44.44], [-6.09, 6.85, 42.94], [-4.65, 8.78, 41.46], [-0.31, 14.48, 41.35], [-2.75, 4.97, 39.87], [-7.08, 8.83, 38.49], [-3.72, 6.91, 38.2], [-6.12, 6.9, 36.82], [-4.67, 8.82, 35.44], [-0.35, 14.58, 35.15], [-2.76, 4.98, 33.77], [-7.08, 8.83, 32.39], [-3.72, 6.91, 32.1], [-6.11, 6.9, 30.78], [-4.7, 8.83, 29.33], [-0.44, 14.71, 28.87], [-2.71, 4.89, 27.7], [-7.34, 9.28, 26.18], [-6.82, 13.1, 44.44], [0.63, 3.01, 42.94], [2.07, 4.93, 41.46], [-7.99, 10.64, 41.35], [-5.63, 10.73, 39.87], [-0.36, 4.99, 38.49], [-6.6, 12.67, 38.2], [0.6, 3.06, 36.82], [2.05, 4.98, 35.44], [-8.03, 10.74, 35.15], [-5.64, 10.75, 33.77], [-0.36, 4.99, 32.39], [-6.6, 12.67, 32.1], [0.59, 3.07, 30.8], [2.08, 4.95, 29.36], [-8.07, 10.79, 29.09], [-5.66, 10.75, 27.73], [-0.33, 4.93, 26.45]], "relaxed_positions_A": [[-2.41, 7.2, 6.76], [-4.8, 7.2, 7.17], [-2.41, 4.8, 7.17], [-0.01, 14.4, 9.11], [-2.4, 7.2, 8.97], [-2.4, 7.2, 11.46], [-4.8, 7.2, 11.46], [-2.4, 4.8, 11.46], [0.0, 14.4, 13.86], [-2.4, 7.2, 13.86], [-2.4, 7.2, 16.26], [-4.8, 7.2, 16.26], [-2.4, 4.8, 16.26], [0.0, 14.4, 18.66], [-2.4, 7.2, 18.66], [-2.37, 7.27, 21.08], [-4.67, 6.99, 20.91], [-2.39, 4.94, 20.93], [0.08, 14.3, 23.01], [-2.74, 6.89, 23.46], [-2.41, 12.0, 6.76], [-4.8, 12.0, 7.17], [-2.41, 9.61, 7.17], [-4.81, 9.6, 9.11], [-2.4, 12.0, 8.97], [-2.4, 12.0, 11.46], [-4.8, 12.0, 11.46], [-2.4, 9.6, 11.46], [-4.8, 9.6, 13.86], [-2.4, 12.0, 13.86], [-2.4, 12.0, 16.26], [-4.8, 12.0, 16.26], [-2.4, 9.6, 16.26], [-4.8, 9.6, 18.66], [-2.4, 12.0, 18.66], [-2.42, 12.0, 21.11], [-4.67, 12.59, 21.06], [-3.14, 9.66, 21.18], [-4.87, 8.99, 23.42], [-2.2, 12.43, 23.5], [-2.41, 16.8, 6.76], [-4.8, 16.8, 7.17], [-2.41, 14.41, 7.17], [-4.81, 14.4, 9.11], [-2.4, 16.8, 8.97], [-2.4, 16.81, 11.46], [-4.8, 16.81, 11.46], [-2.4, 14.4, 11.46], [-4.8, 14.4, 13.86], [-2.4, 16.81, 13.86], [-2.4, 16.81, 16.26], [-4.8, 16.81, 16.26], [-2.4, 14.4, 16.26], [-4.8, 14.4, 18.66], [-2.4, 16.81, 18.66], [-2.35, 16.74, 21.1], [-4.69, 16.62, 21.41], [-2.22, 14.37, 20.87], [-4.54, 14.36, 23.38], [-2.07, 16.29, 23.4], [-7.21, 12.0, 6.76], [-0.0, 2.4, 7.17], [-7.21, 9.61, 7.17], [4.8, 9.6, 9.11], [-7.21, 12.0, 8.97], [-7.2, 12.0, 11.46], [0.0, 2.4, 11.46], [-7.2, 9.6, 11.46], [0.0, 0.0, 13.86], [-7.2, 12.0, 13.86], [-7.2, 12.0, 16.26], [0.0, 2.4, 16.26], [-7.2, 9.6, 16.26], [0.0, 0.0, 18.66], [-7.2, 12.0, 18.66], [-7.08, 12.03, 21.17], [0.13, 2.2, 21.12], [-7.18, 9.57, 21.63], [4.68, 9.57, 23.13], [-7.15, 12.66, 23.4], [2.39, 7.2, 6.76], [-0.0, 7.2, 7.17], [2.39, 4.8, 7.17], [-0.01, 4.8, 9.11], [2.4, 7.2, 8.97], [2.4, 7.2, 11.46], [0.0, 7.2, 11.46], [2.4, 4.8, 11.46], [0.0, 4.8, 13.86], [2.4, 7.2, 13.86], [2.4, 7.2, 16.26], [0.0, 7.2, 16.26], [2.4, 4.8, 16.26], [0.0, 4.8, 18.66], [2.4, 7.2, 18.66], [2.35, 7.17, 21.08], [0.12, 7.21, 20.63], [2.11, 4.78, 20.86], [-0.0, 4.83, 22.99], [1.49, 7.38, 23.34], [2.39, 12.0, 6.76], [-0.0, 12.0, 7.17], [2.39, 9.61, 7.17], [-0.01, 9.6, 9.11], [2.4, 12.0, 8.97], [2.4, 12.0, 11.46], [0.0, 12.0, 11.46], [2.4, 9.6, 11.46], [0.0, 9.6, 13.86], [2.4, 12.0, 13.86], [2.4, 12.0, 16.26], [0.0, 12.0, 16.26], [2.4, 9.6, 16.26], [0.0, 9.6, 18.66], [2.4, 12.0, 18.66], [2.47, 11.98, 21.04], [0.1, 11.73, 21.0], [2.49, 9.64, 20.82], [0.0, 9.84, 23.3], [2.42, 11.44, 23.36], [-0.11, 9.28, 44.32], [-2.27, 8.79, 42.82], [-0.83, 10.72, 41.34], [-1.28, 6.82, 41.23], [1.07, 6.9, 39.75], [-3.26, 10.77, 38.37], [0.11, 8.85, 38.08], [-2.29, 8.84, 36.7], [-0.84, 10.76, 35.32], [-1.33, 6.92, 35.03], [1.07, 6.92, 33.65], [-3.26, 10.77, 32.27], [0.11, 8.85, 31.98], [-2.29, 8.84, 30.57], [-0.91, 10.87, 29.29], [-1.38, 7.12, 28.67], [1.19, 6.79, 27.4], [-3.37, 10.71, 26.24], [-2.99, 15.04, 44.32], [-5.15, 14.55, 42.82], [-3.71, 16.48, 41.34], [-4.16, 12.58, 41.23], [-1.81, 12.67, 39.75], [-6.14, 16.53, 38.37], [-2.78, 14.61, 38.08], [-5.17, 14.61, 36.7], [-3.73, 16.52, 35.32], [-4.21, 12.68, 35.03], [-1.81, 12.69, 33.65], [-6.14, 16.53, 32.27], [-2.78, 14.61, 31.98], [-5.16, 14.59, 30.62], [-3.75, 16.57, 29.32], [-4.26, 12.88, 28.71], [-1.78, 12.55, 27.35], [3.56, 7.07, 26.16], [-1.07, 1.6, 44.32], [1.58, 10.71, 42.82], [-1.79, 3.03, 41.34], [2.56, 8.74, 41.23], [-4.69, 18.43, 39.75], [0.58, 12.69, 38.37], [-0.86, 1.17, 38.08], [1.55, 10.76, 36.7], [-1.81, 3.08, 35.32], [2.52, 8.84, 35.03], [-4.69, 18.45, 33.65], [0.58, 12.69, 32.27], [-0.86, 1.17, 31.98], [1.53, 10.76, 30.61], [-1.87, 3.15, 29.34], [2.39, 8.95, 28.78], [-4.67, 18.41, 27.63], [0.62, 12.68, 26.2], [-3.95, 7.36, 44.32], [-6.11, 6.87, 42.82], [-4.67, 8.8, 41.34], [-0.32, 14.5, 41.23], [-2.77, 4.98, 39.75], [-7.1, 8.85, 38.37], [-3.74, 6.93, 38.08], [-6.13, 6.92, 36.7], [-4.69, 8.84, 35.32], [-0.37, 14.6, 35.03], [-2.77, 5.0, 33.65], [-7.1, 8.85, 32.27], [-3.74, 6.93, 31.98], [-6.12, 6.9, 30.61], [-4.74, 8.89, 29.29], [-0.48, 14.74, 28.7], [-2.73, 4.91, 27.51], [-7.31, 9.22, 26.11], [-6.83, 13.12, 44.32], [0.62, 3.03, 42.82], [2.06, 4.95, 41.34], [-8.0, 10.66, 41.23], [-5.65, 10.75, 39.75], [-0.38, 5.01, 38.37], [-6.62, 12.69, 38.08], [0.59, 3.08, 36.7], [2.04, 5.0, 35.32], [-8.05, 10.76, 35.03], [-5.65, 10.77, 33.65], [-0.38, 5.01, 32.27], [-6.62, 12.69, 31.98], [0.58, 3.11, 30.63], [2.03, 5.07, 29.3], [-8.09, 10.83, 28.97], [-5.67, 10.75, 27.58], [-0.3, 4.82, 26.4]], "largest_force_eV_per_A": 0.055}, "notes_on_the_results": {"warnings": ["Alone, the slab of CsPbF₃ carries a field, by which its bare levels were moved 0.13 eV.", "CaCl₂'s bare levels, and so the dipole, are those of its partly filled plane, and may be far from a real surface's. So may the line-up, where the crystals hardly bond.", "The comparison with measurements had no search of the whole zone, and took every spin–orbit shift from r²SCAN, so it doesn't test how the edges of CsPbF₃ are found here."]}, "run_times": ["structure search with the learned potential PET-MAD and D3 (210 atoms): 429 s on 16 vCPUs (AMD EPYC).", "r²SCAN+rVV10 potentials and edges of a bulk crystal in our DFT code, 2 runs (5 to 6 atoms): 4 to 5 s each on 16 vCPUs (AMD EPYC).", "HSE06 band edges of a bulk crystal in our DFT code, 2 runs (5 to 6 atoms): 5 to 8 s each on 16 vCPUs (AMD EPYC).", "r²SCAN+rVV10 relaxation of a slab in our DFT code, 5 runs (90 to 210 atoms): 101 to 872 s each on 16 vCPUs (AMD EPYC).", "r²SCAN+rVV10 single point of a slab in our DFT code, 5 runs (90 to 210 atoms): 38 to 238 s each on 16 vCPUs (AMD EPYC, Intel Xeon).", "HSE06 band edges of CsPbF₃, at listed points and over the zone, in our DFT code (5 atoms): 9 s on 16 vCPUs (AMD EPYC).", "HSE06 band edges of CsPbF₃ over the zone, without and with spin–orbit coupling, each started from r²SCAN, in our DFT code (5 atoms): 24 s on 16 vCPUs (Intel Xeon).", "HSE06 band edges of CaCl₂, at listed points and over the zone, in our DFT code (6 atoms): 10 s on 16 vCPUs (Intel Xeon)."]}